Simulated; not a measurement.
{"material": "amorphous Si₃₈Al₃₄Y₂₈ oxynitride with 31% N", "family": "silicate, aluminate and oxynitride glasses", "design": {"Al": 34, "Mg": 0, "Sr": 0, "La": 0, "Y": 28, "Sc": 0, "Ta": 0, "Ti": 0, "nitrogen": 31}, "nominal_atomic_percent": {"Si": 15.43, "Al": 13.8, "Y": 11.37, "O": 40.99, "N": 18.41}, "method": "One small cell of this glass, which a learned potential quenched from the melt. r²SCAN in the DFT code relaxed the atoms without spin, in a cell whose volume the potential had set, and HSE06 was run on the result. A gap lies between a cell's highest filled and lowest empty levels at Γ, so tail and defect states count. The formation energy is from the elements' crystals and O₂ and N₂ molecules, with no correction. The quench is many orders of magnitude faster than any real melt's, and the glass has no hydrogen or pores, so a deposited film may be denser or lighter. This composition may crystallise, unmix or lose nitrogen when it is really melted.", "check_against_measurements": "None of these values has been checked against measurements.", "atoms_in_the_cell": {"Al": 11, "N": 15, "O": 33, "Si": 12, "Y": 10}, "shows_crystalline_order": false, "formation_energy_ev_per_atom": -2.656, "r2scan_gap_ev": 3.66, "hse06_gap_ev": 4.516, "relaxation": {"converged": true, "steps": 6, "energy_change_ev": -0.11, "largest_force_left_ev_per_angstrom": 0.027}, "structure_from_the_learned_potential": {"cubic_cell_side_angstrom": 10.066, "positions_angstrom": {"Al": [[0.889, 2.572, 3.14], [6.509, 0.344, 2.558], [6.379, 3.796, 8.211], [5.836, 8.087, 0.646], [0.468, 5.702, 3.623], [5.224, 3.268, 2.928], [7.304, 2.496, 0.991], [2.611, 3.655, 5.002], [10.0, 6.244, 6.56], [4.59, 5.766, 2.09], [2.166, 4.338, 7.894]], "N": [[0.925, 3.538, 9.082], [0.434, 7.062, 4.968], [3.33, 1.924, 9.929], [8.828, 5.388, 2.955], [3.771, 4.561, 8.92], [6.224, 5.709, 8.158], [3.816, 7.169, 3.132], [5.997, 2.919, 9.787], [9.645, 9.714, 5.182], [8.214, 3.429, 7.827], [4.843, 6.59, 0.505], [7.481, 0.65, 1.054], [1.244, 6.587, 2.161], [5.837, 5.136, 3.315], [8.682, 7.22, 7.559]], "O": [[5.536, 3.144, 6.838], [7.118, 3.148, 2.621], [2.645, 8.977, 1.278], [6.085, 0.136, 6.885], [2.238, 2.999, 6.625], [1.327, 4.139, 3.793], [8.882, 2.857, 0.351], [2.054, 1.765, 4.195], [1.786, 8.925, 3.618], [5.838, 7.566, 5.043], [5.217, 9.396, 9.732], [3.028, 0.141, 7.02], [9.733, 4.64, 5.968], [7.382, 7.479, 9.99], [0.998, 8.683, 7.548], [7.442, 4.077, 5.064], [9.89, 8.456, 9.9], [8.776, 5.377, 9.52], [9.401, 8.677, 2.702], [4.271, 3.156, 4.44], [1.413, 5.913, 7.463], [1.021, 0.827, 9.26], [4.21, 3.98, 1.569], [3.85, 7.28, 8.112], [1.292, 2.015, 1.504], [8.654, 9.857, 7.985], [5.158, 1.507, 2.511], [4.402, 9.655, 4.238], [3.216, 5.302, 5.607], [9.49, 1.608, 3.14], [9.08, 2.084, 5.661], [7.301, 0.48, 4.18], [5.975, 8.654, 2.429]], "Si": [[9.295, 3.785, 9.152], [4.996, 8.2, 3.786], [0.218, 8.545, 4.111], [7.67, 6.426, 8.741], [4.615, 6.079, 8.973], [4.303, 3.309, 10.034], [2.358, 7.776, 2.431], [8.847, 0.946, 4.47], [9.617, 8.555, 8.301], [8.58, 3.565, 6.172], [1.669, 2.209, 9.914], [7.455, 4.616, 3.405]], "Y": [[3.11, 9.44, 9.121], [9.292, 6.859, 1.296], [4.508, 1.315, 5.959], [2.604, 7.367, 6.265], [5.349, 5.058, 5.595], [0.985, 0.897, 6.848], [6.7, 0.652, 8.9], [9.642, 0.313, 1.061], [7.45, 8.872, 6.028], [3.152, 0.662, 2.623]]}}, "structure_relaxed_by_dft": {"cubic_cell_side_angstrom": 10.066, "positions_angstrom": {"Al": [[0.92, 2.58, 3.141], [6.53, 0.353, 2.559], [6.358, 3.794, 8.211], [5.837, 8.1, 0.626], [0.466, 5.692, 3.625], [5.226, 3.276, 2.936], [7.308, 2.503, 0.993], [2.631, 3.695, 5.013], [9.976, 6.248, 6.564], [4.612, 5.777, 2.083], [2.167, 4.341, 7.902]], "N": [[0.912, 3.509, 9.048], [0.425, 7.05, 4.973], [3.325, 1.935, 9.923], [8.844, 5.351, 2.958], [3.77, 4.562, 8.916], [6.212, 5.698, 8.152], [3.827, 7.165, 3.137], [5.992, 2.926, 9.8], [9.68, 9.731, 5.188], [8.175, 3.384, 7.83], [4.839, 6.605, 0.496], [7.49, 0.656, 1.046], [1.249, 6.567, 2.171], [5.85, 5.142, 3.313], [8.678, 7.232, 7.563]], "O": [[5.5, 3.125, 6.855], [7.101, 3.14, 2.619], [2.639, 8.946, 1.275], [6.06, 0.129, 6.879], [2.252, 3.011, 6.617], [1.332, 4.14, 3.827], [8.874, 2.866, 0.345], [2.107, 1.77, 4.166], [1.79, 8.896, 3.621], [5.905, 7.585, 4.999], [5.21, 9.416, 9.72], [2.999, 0.144, 7.01], [9.704, 4.633, 6.023], [7.371, 7.483, 9.971], [0.986, 8.694, 7.571], [7.426, 4.055, 5.066], [9.873, 8.463, 9.909], [8.767, 5.363, 9.49], [9.404, 8.669, 2.718], [4.295, 3.198, 4.463], [1.395, 5.919, 7.473], [1.038, 0.803, 9.28], [4.217, 3.986, 1.575], [3.86, 7.28, 8.084], [1.291, 2.006, 1.498], [8.64, 9.86, 7.986], [5.166, 1.505, 2.524], [4.414, 9.651, 4.237], [3.223, 5.344, 5.61], [9.506, 1.624, 3.138], [9.091, 2.091, 5.655], [7.337, 0.48, 4.184], [5.976, 8.675, 2.408]], "Si": [[9.282, 3.768, 9.132], [5.012, 8.201, 3.771], [0.227, 8.538, 4.124], [7.657, 6.425, 8.734], [4.601, 6.078, 8.971], [4.299, 3.32, 10.038], [2.368, 7.758, 2.434], [8.88, 0.958, 4.467], [9.6, 8.563, 8.319], [8.554, 3.557, 6.18], [1.661, 2.202, 9.913], [7.462, 4.602, 3.408]], "Y": [[3.081, 9.411, 9.114], [9.322, 6.822, 1.299], [4.493, 1.326, 5.944], [2.57, 7.367, 6.276], [5.35, 5.067, 5.59], [0.969, 0.909, 6.872], [6.679, 0.696, 8.892], [9.651, 0.283, 1.098], [7.447, 8.888, 6.036], [3.162, 0.652, 2.583]]}}, "run_times": ["a learned potential's quench at 7 K/ps in LAMMPS, 4 melts to a run, 4 runs (399 atoms): 2,455 to 4,238 s each on 4 vCPUs (AMD EPYC).", "a learned potential's quench of 6 small cells in LAMMPS (79 atoms): 306 s on 4 vCPUs (AMD EPYC).", "r²SCAN relaxation, 6 runs (79 to 81 atoms): 22 to 83 s each on 16 vCPUs (Intel Xeon).", "r²SCAN single point, 6 runs (79 to 81 atoms): 6 to 13 s each on 16 vCPUs (Intel Xeon).", "HSE06 single point, 6 runs (79 to 81 atoms): 18 to 31 s each on 16 vCPUs (Intel Xeon)."]}